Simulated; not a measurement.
{"property": "how strain changes a point defect's energies", "host": "bixbyite Y2O3", "formula": "Y2O3", "defect": "Hf on a site of Y paired with an interstitial H", "symbol": "Hf_Y–H_i", "method": "Plane-wave PAW DFT, in a supercell of 160 sites with one k-point away from Γ, Gaussian smearing of 0.01 eV and no symmetry, at 0 K and without vibrations, dispersion or spin–orbit coupling. Each charge starts from its own lowest site, structure and spin, which a search of many sites, rebonded shapes and random moves had found in r²SCAN and HSE06, without strain and with an older build. HSE06 relaxed the atoms to 0.005 eV/Å without strain, and to 0.01 at each strain of the series. DD-r²SCAN and r²SCAN each moved the atoms again, without strain. Each method has its own lattice and elastic constants, and its cutoff's middle is 510 eV in HSE06, 570 eV in DD-r²SCAN and 570 eV in r²SCAN. DD-r²SCAN is a dielectric-dependent global hybrid on r²SCAN, whose 26.7% of exact exchange is the inverse of r²SCAN's optical permittivity. Each relaxed cell was searched for lower electronic states. A strained one starts from the unstrained structure and magnetic order, so another form may come lower under strain. Dipoles come from the stress less the perfect supercell's, averaged over the defect's own symmetry. Charged formation energies have Kumagai and Oba's correction, with r²SCAN's static permittivity and its slope in the strain. Their dipoles take the band edge's own slope, in place of the program's estimated offset.", "known_error": "Against measurements, and as a share of their mean size, HSE06 missed the volumes of 12 dopants in Si, Ge, GaAs and diamond by 20% on average, the pressure shifts of 16 levels in Si, Ge, GaAs and InP by 19%, and the traceless dipoles of 6 defects in Si and diamond by 26%, with every clear sign right. Most of those levels' shifts are largely the band's own. No other host was checked, and so no oxide or nitride.", "definitions": "Strain and stress are positive in tension. The conventional cell's a lies along x and its b in the plane of x and y, and tensors are listed as xx, yy, zz, yz, xz and xy. The elastic dipole is minus the formation energy's slope in the strain, with the atoms' chemical potentials fixed. The relaxation volume is that energy's slope in the pressure, where 1 Å³ is 6.24 meV/GPa. It's the crystal's change of volume at a fixed number of sites. An atom's listed neighbours are only its nearest, and may leave out bonds that are over about a tenth longer. A charged defect's values depend on where its electrons go, and have the Fermi level tied to the valence band's top unless they name the conduction band. Where a strain splits either edge, dipoles and slopes take its mean, while the series takes the highest valence state and the lowest conduction one. Under biaxial strain the crystal is a film on the named plane with a free face, and under uniaxial stress a bar along the named direction with free sides, both by linear elasticity. Slopes are for the printed orientation under each equivalent plane or direction. The series takes at each sign the one that lowers the energy most, as if the defect could turn. Each charge is oriented and turned by itself, so the difference of two charges' printed slopes needn't be a level's. The values hold only for the printed form and its copies under the host's symmetry. Any form on an unlike site or along an unlike bond wasn't strained, though it can lie close in energy and have slopes of the other sign.", "notes": ["At the charge +2: In the search this pair lay above its separated parts at every Fermi level, so it isn't bound, and would last only while they can't move.", "By the search it can also take the charge -1, at which it wasn't strained."], "host_crystal": {"space_group": "Ia-3", "a_b_c_Å": {"HSE06": [10.587, 10.587, 10.587], "DD-r²SCAN": [10.566, 10.566, 10.566], "r²SCAN": [10.609, 10.609, 10.609]}, "volume_per_atom_Å3": {"HSE06": 14.83, "DD-r²SCAN": 14.75, "r²SCAN": 14.93}, "bulk_modulus_GPa": {"HSE06": 149, "DD-r²SCAN": 156, "r²SCAN": 149}, "elastic_constants_in_HSE06_GPa": {"C11": 226, "C12": 110, "C44": 76}, "band_gap_eV": {"HSE06": 5.69, "DD-r²SCAN": 6.87, "r²SCAN": 4.67}, "gap_under_pressure_meV_per_GPa": {"HSE06": 28.9, "DD-r²SCAN": 29.2, "r²SCAN": 27.2}, "dipole_to_add_per_unit_charge_for_the_conduction_band_in_HSE06_eV": [4.3, 4.3, 4.3, 0.0, 0.0, 0.0]}, "states": [{"charge": 2, "net_spin_μB": 0, "structure_in_HSE06": {"point_group_within_0.1_Å": "1", "in_words": "One H lies between the sites, with 1 O at 0.98 Å. One Hf has 6 O at 2.06 to 2.26 Å and 1 H at 2.31 Å, and lies 0.21 Å from a site of Y, which in the perfect crystal has 6 neighbours at a mean 2.28 Å. The host's other largest moves are O by 0.31 Å.", "nearest_atoms_Å": ["H -0.15 1.13 -0.17", "Hf 0.16 -1.13 0.17", "O -0.75 0.69 -0.81", "O 0.99 0.56 1.10", "O 1.50 -2.19 1.32", "O -1.19 -1.71 1.63", "O 1.41 -1.70 -1.38", "O -1.29 -2.08 -1.08"]}, "Bader_charges_and_volumes_in_HSE06": "H +0.59 e and 1.8 Å³; Hf +2.70 e and 10.5 Å³; the perfect host's O -1.49 e and 16.2 Å³; the perfect host's Y +2.23 e and 12.8 Å³", "elastic_dipole_eV": {"HSE06": [-3.4, -2.0, -3.2, -1.4, -1.4, -1.1], "DD-r²SCAN": [-3.9, -2.7, -3.7, -1.5, -1.4, -1.2], "r²SCAN": [-3.6, -2.4, -3.5, -1.4, -1.4, -1.2]}, "relaxation_volume_Å3": {"HSE06": -3.1, "DD-r²SCAN": -3.5, "r²SCAN": -3.4}, "relaxation_volume_with_the_Fermi_level_at_the_conduction_band_Å3": {"HSE06": 6.2, "DD-r²SCAN": 5.8, "r²SCAN": 5.3}, "slopes_of_the_formation_energy": {"meV_per_%_of_biaxial_strain": {"(0 0 1)": {"HSE06": 23, "DD-r²SCAN": 29, "r²SCAN": 26}, "(0 1 0)": {"HSE06": 46, "DD-r²SCAN": 48, "r²SCAN": 47}, "(1 0 0)": {"HSE06": 19, "DD-r²SCAN": 25, "r²SCAN": 22}}, "meV_per_%_of_strain_under_uniaxial_stress": {"[1 1 0]": {"HSE06": 23, "DD-r²SCAN": 26, "r²SCAN": 24}, "[1 -1 0]": {"HSE06": -4, "DD-r²SCAN": -3, "r²SCAN": -4}, "[1 0 -1]": {"HSE06": 1, "DD-r²SCAN": 3, "r²SCAN": 2}, "[1 0 1]": {"HSE06": 36, "DD-r²SCAN": 36, "r²SCAN": 36}, "[0 1 -1]": {"HSE06": -9, "DD-r²SCAN": -8, "r²SCAN": -8}, "[0 1 1]": {"HSE06": 24, "DD-r²SCAN": 28, "r²SCAN": 26}}}}, {"charge": 0, "net_spin_μB": 0, "structure_in_HSE06": {"point_group_within_0.1_Å": "1", "in_words": "One Hf has 6 O at 2.06 to 2.13 Å, and lies on a site of Y, which in the perfect crystal has 6 neighbours at a mean 2.28 Å. One H lies between the sites, with 4 Y at 2.27 to 2.35 Å and 6 O at 2.53 to 2.63 Å.", "nearest_atoms_Å": ["Hf 0.73 1.91 0.72", "H -0.73 -1.90 -0.72", "O -0.61 0.60 -0.14", "O 2.10 0.98 -0.58", "O 1.64 0.59 2.13", "O -0.18 3.24 -0.67", "O -0.67 2.83 2.05", "O 2.05 3.30 1.66", "Y 0.62 -0.47 -1.85", "Y -2.21 -0.84 0.66", "Y -1.85 -3.31 -2.21", "Y 0.62 -3.29 0.61", "O -0.26 -2.01 -3.21", "O -3.21 -2.41 -0.66", "O -0.67 -1.91 1.87", "O 1.87 -1.97 -0.80", "O -0.78 -4.53 -0.67"]}, "Bader_charges_and_volumes_in_HSE06": "Hf +2.74 e and 10.4 Å³; H -0.67 e and 8.5 Å³", "elastic_dipole_eV": {"HSE06": [-4.4, -4.9, -4.1, -0.1, -1.5, 1.6], "DD-r²SCAN": [-4.8, -5.4, -4.6, -0.1, -1.5, 1.6], "r²SCAN": [-4.7, -5.3, -4.5, -0.1, -1.4, 1.6]}, "relaxation_volume_Å3": {"HSE06": -4.8, "DD-r²SCAN": -5.0, "r²SCAN": -5.2}, "slopes_of_the_formation_energy": {"meV_per_%_of_biaxial_strain": {"(0 0 1)": {"HSE06": 52, "DD-r²SCAN": 56, "r²SCAN": 55}, "(0 1 0)": {"HSE06": 37, "DD-r²SCAN": 40, "r²SCAN": 39}, "(1 0 0)": {"HSE06": 48, "DD-r²SCAN": 51, "r²SCAN": 50}}, "meV_per_%_of_strain_under_uniaxial_stress": {"[1 1 0]": {"HSE06": 1, "DD-r²SCAN": 4, "r²SCAN": 3}, "[1 -1 0]": {"HSE06": 40, "DD-r²SCAN": 42, "r²SCAN": 41}, "[1 0 -1]": {"HSE06": -3, "DD-r²SCAN": -1, "r²SCAN": -1}, "[1 0 1]": {"HSE06": 33, "DD-r²SCAN": 34, "r²SCAN": 33}, "[0 1 -1]": {"HSE06": 18, "DD-r²SCAN": 20, "r²SCAN": 19}, "[0 1 1]": {"HSE06": 21, "DD-r²SCAN": 21, "r²SCAN": 21}}}}], "levels": [{"transition": "(+2/0)", "notes": ["These charges' lowest forms are different centres, on unlike sites. So this level and its shifts hold only if the defect can move from one to the other."], "above_the_valence_band_eV": {"HSE06": 3.17, "DD-r²SCAN": 3.81, "r²SCAN": 2.34}, "growth_of_its_distance_from_the_valence_band_meV_per_GPa": {"HSE06": -6, "DD-r²SCAN": -5, "r²SCAN": -6}, "growth_of_its_distance_from_the_conduction_band_meV_per_GPa": {"HSE06": 34, "DD-r²SCAN": 34, "r²SCAN": 33}}], "agreement_of_the_methods": "Each of the defect's volumes and slopes has 3 methods. Of the 19 that aren't close to zero, they agree on every sign, and their range is a median 7% of the largest size. They agree on the order of the charges' volumes.", "series_in_HSE06": {"hydrostatic_pressure": {"volume_change_%": [-1.5, 0.0, 1.5], "pressure_GPa": [2.31, 0.0, -2.16], "band_gap_eV": [5.75, 5.685, 5.621], "charge_+2": {"change_in_formation_energy_meV": [-44, 0, 40], "the_same_at_the_conduction_band_meV": [86, 0, -89], "mean_distance_from_H_to_its_1_nearest_O_Å": [0.982, 0.982, 0.982], "mean_distance_from_Hf_to_its_6_nearest_O_Å": [2.109, 2.117, 2.124]}, "charge_0": {"change_in_formation_energy_meV": [-68, 0, 66], "mean_distance_from_Hf_to_its_6_nearest_O_Å": [2.109, 2.117, 2.124], "mean_distance_from_H_to_its_4_nearest_Y_Å": [2.3, 2.312, 2.324]}, "(+2/0)_between_different_centres_above_the_valence_band_eV": [3.153, 3.166, 3.179]}, "biaxial_strain_on_(0 0 1)_unless_another_is_named": {"strain_%": [-2.0, -1.0, 0.0, 1.0, 2.0], "stress_GPa": [-4.82, -2.34, 0.0, 2.22, 4.31], "volume_change_per_unit_strain": 1.02, "band_gap_eV": [5.732, 5.714, 5.685, 5.617, 5.537], "rise_of_the_valence_top_beyond_its_mean_slope_meV": [33, 13, 0, 23, 56], "charge_+2": {"plane": ["(0 1 0)", "(0 1 0)", null, "(1 0 0)", "(1 0 0)"], "change_in_formation_energy_meV": [-36, -21, 0, 62, 144], "the_same_at_the_conduction_band_meV": [58, 37, 0, -74, -152], "mean_distance_from_H_to_its_1_nearest_O_Å": [0.989, 0.986, 0.982, 0.983, 0.984], "mean_distance_from_Hf_to_its_6_nearest_O_Å": [2.109, 2.113, 2.117, 2.123, 2.129]}, "charge_0": {"plane": ["(0 0 1)", "(0 0 1)", null, "(0 1 0)", "(0 1 0)"], "change_in_formation_energy_meV": [-80, -46, 0, 43, 97], "mean_distance_from_Hf_to_its_6_nearest_O_Å": [2.106, 2.111, 2.117, 2.122, 2.127], "mean_distance_from_H_to_its_4_nearest_Y_Å": [2.296, 2.304, 2.312, 2.321, 2.329]}, "(+2/0)_between_different_centres_above_the_valence_band_eV": [3.143, 3.153, 3.166, 3.156, 3.142]}, "uniaxial_stress_along_[1 1 0]_unless_another_is_named": {"strain_%": [-1.0, 0.0, 1.0], "stress_GPa": [-1.86, 0.0, 1.8], "volume_change_per_unit_strain": 0.41, "band_gap_eV": [5.696, 5.685, 5.658], "rise_of_the_valence_top_beyond_its_mean_slope_meV": [5, 0, 8], "charge_+2": {"direction": ["[1 0 1]", null, "[0 1 -1]"], "change_in_formation_energy_meV": [-26, 0, 6], "the_same_at_the_conduction_band_meV": [-4, 0, -48], "mean_distance_from_H_to_its_1_nearest_O_Å": [0.984, 0.982, 0.981], "mean_distance_from_Hf_to_its_6_nearest_O_Å": [2.115, 2.117, 2.12]}, "charge_0": {"direction": ["[1 -1 0]", null, "[1 0 -1]"], "change_in_formation_energy_meV": [-40, 0, -2], "mean_distance_from_Hf_to_its_6_nearest_O_Å": [2.115, 2.117, 2.119], "mean_distance_from_H_to_its_4_nearest_Y_Å": [2.31, 2.312, 2.316]}, "(+2/0)_between_different_centres_above_the_valence_band_eV": [3.159, 3.166, 3.161]}}, "run_times": ["HSE06 relaxation and search for lower states of the perfect supercell, in the DFT code (160 atoms): 39 s on one H200.", "HSE06 relaxation and search for lower states, in the DFT code, 2 runs (161 atoms): 47 to 51 s each on one H100.", "HSE06 relaxations and searches for lower states under strain of the perfect supercell, in the DFT code, 5 runs (160 atoms): 66 to 134 s each on one H200.", "HSE06 relaxations and searches for lower states under strain of the perfect supercell, in the DFT code, 3 runs (160 atoms): 72 to 123 s each on one H100.", "HSE06 relaxations and searches for lower states under strain, in the DFT code, 2 runs (161 atoms): 285 to 287 s each on one H100.", "DD-r²SCAN relaxation and search for lower states of the perfect supercell, in the DFT code (160 atoms): 51 s on one H200.", "DD-r²SCAN relaxation and search for lower states, in the DFT code, 2 runs (161 atoms): 58 to 75 s each on one H100.", "r²SCAN relaxation and search for lower states of the perfect supercell, in the DFT code (160 atoms): 117 s on 16 vCPUs (AMD EPYC).", "r²SCAN relaxation and search for lower states, in the DFT code, 2 runs (161 atoms): 262 to 294 s each on 16 vCPUs (AMD EPYC 9755)."]}